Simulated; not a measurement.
{"material": "Fm-3m BaO(100) on Pm-3m CsAu(100)", "family": "junctions of semiconductors and insulators", "design": {"substrate": "CsAu", "film": "BaO", "fit": 1}, "method": "One abrupt interface between two stoichiometric slabs in vacuum, at 0 K, with the film strained to the substrate. Indices are on the axes of each space group's standard setting. Each crystal was relaxed beforehand in r²SCAN+rVV10 in VASP. The learned potential PET-MAD ranked its faces and endings, and with D3 chose the arrangement, and but for magnetic metals and some other magnets set the film's thinning and inner displacements and each slab's far face, which DFT holds as they are. r²SCAN+rVV10 in our DFT code (PAW, 480 eV, dipole correction) relaxed up to 6 Å on each side of the interface, and the same atoms of each slab alone, for up to three pairs of endings. The values are those of the pair with the highest work of separation less the cost of its two cuts, which is the potential's less what the bare slabs gain in DFT. Band edges are those of the unstrained bulk crystals in HSE06, plus any spin–orbit shift from r²SCAN in VASP, lined up by the atoms' potentials in each slab's middle, and followed to the interface along any field there.", "check_against_measurements": {"summary": "The valence offsets were compared with published measurements on 103 pairs, whatever face was measured, and the conduction offsets on 40, many of them derived from measured gaps. They were 0.91 and 0.93 eV off (root mean square). Half of the valence offsets were within 0.38 eV, but 19 missed by over 1 eV, and the worst by 3.9 eV. Sorted afterwards, those with a face that is said to be made neutral by a partly filled plane, or with a warning of a field, did no better than predicting no change, and those with a gap of over 6 eV were about 1.2 eV off. The work and the dipole are unchecked. About a fifth of the library was added after this comparison: most of its magnets, ordered alloys and semimetals, every crystal of over 24 atoms, and those with Pr, Nd or a noble gas.", "properties": {"valence offset": {"bar": "missed, with a mean error in a change of 0.92 eV, against a bar of 0.35 and 1.76 for predicting no change", "least_change_taken_as_resolved": "0.95 eV"}, "conduction offset": {"bar": "missed, with a mean error in a change of 0.70 eV, against a bar of 0.35 and 1.42 for predicting no change", "least_change_taken_as_resolved": "0.95 eV"}}}, "known_limit": "Our DFT code often warns that a k-mesh, which is shifted off Γ, lacks the crystal's symmetry. For 107 bulk crystals with that warning, the HSE06 gaps were within 0.1 eV of VASP's. Its effect on the slabs is untested.", "warnings": ["Nothing tests how far the two crystals would react in time, or whether this interface could be grown. Other faces, endings or oxygen contents can give very different values."], "caution": "Some of these results are doubtful; see the notes after them.", "substrate": {"formula": "CsAu", "space_group": "Pm-3m", "lattice_lengths_A": [4.21, 4.21, 4.21], "face": "(100)", "cells_in_the_ending": 2, "outer_planes_before_relaxing": "Au, Cs₂ at 2.1 Å", "on_the_relaxed_bare_face": "each element's outermost atom lies at a depth of 0.0 Å for Au and 1.7 Å for Cs", "hse06_gap_eV": 1.07, "r2scan_rvv10_gap_without_spin_orbit_coupling_eV": 1.21, "spin_orbit_coupling_included": true, "bare_ionisation_energy_eV": 5.06, "bare_electron_affinity_eV": 3.99}, "film": {"formula": "BaO", "space_group": "Fm-3m", "lattice_lengths_A": [5.516, 5.516, 5.516], "face": "(100)", "cells_in_the_ending": 1, "outer_planes_before_relaxing": "BaO, BaO at 2.8 Å", "on_the_relaxed_bare_face": "each element's outermost atom lies at a depth of 0.0 Å for Ba and 0.2 Å for O", "note": "The lattice lengths are the unstrained crystal's, and the bare levels the strained film's.", "hse06_gap_eV": 3.23, "r2scan_rvv10_gap_without_spin_orbit_coupling_eV": 2.27, "spin_orbit_coupling_included": true, "bare_ionisation_energy_eV": 3.74, "bare_electron_affinity_eV": 0.51}, "fit": "5 cells of BaO(100) on 4 of CsAu(100), with [031] along [001], in 70.9 Å² and 118 atoms; the film is strained by −3.5% and −3.5% in the plane and +2.8% along its normal", "values": {"valence_offset_eV": 0.19, "conduction_offset_eV": 2.35, "work_of_separation_J_per_m2": 0.32, "shortest_distance_across_A": 2.82, "interface_dipole_eV": -1.13, "alignment": "staggered (type II), with the lower conduction edge in CsAu and the higher valence edge in BaO"}, "standard_errors": {}, "definitions": {"valence_offset_eV": "The film's valence edge less the substrate's.", "conduction_offset_eV": "The film's conduction edge less the substrate's.", "work_of_separation_J_per_m2": "The energy to part the interface into two relaxed slabs, with the film still strained.", "shortest_distance_across_A": "The shortest distance between an atom of the substrate and one of the film.", "interface_dipole_eV": "How far joining raises the film's levels against the substrate's, from where a common vacuum level puts them."}, "search": ["the learned potential PET-MAD, with D3's dispersion, relaxed 32 placings of 2 pairs of endings, and has a work of separation of 0.37 J/m² for this one", "CsAu(100) is made neutral by a partly filled outer plane, and ends, before relaxing and in 2 cells of its face, in Au, Cs₂ at 2.1 Å", "BaO ends, before relaxing and in one cell of its face, in BaO, BaO at 2.8 Å"], "other_endings": ["in the same DFT with CsAu ending in Cs, Au₂ at 2.1 Å, which ranks 0.09 J/m² behind: valence offset −0.89 eV, conduction offset +1.27 eV, dipole +0.97 eV and work of separation 0.20 J/m², with a bare ionisation energy of 1.88 eV for CsAu and O–Cs nearest across (its joined cell's furthest atom, of Ba, moved 0.63 Å)"], "bonding": "shortest distance across 2.82 Å (O–Au, the film's atom first); contacts within 1.17 times their covalent radii and 0.7 Å of both atoms' shortest: Ba–Au 5.6 per nm² at 3.27–3.93 Å", "structure": {"cell_A": [[0.0, 8.42, 0.0], [-8.42, 0.0, 0.0], [0.0, 0.0, 57.6]], "symbols": "Au Cs Cs Au Au Cs Cs Au Au Cs Cs Au Au Cs Cs Au Au Cs Cs Au Au Cs Cs Au Au Cs Cs Au Au Cs Cs Au Au Cs Cs Au Au Cs Cs Au Au Cs Cs Au Au Cs Cs Au Ba O Ba O Ba O Ba O Ba O Ba O Ba O Ba O Ba O Ba O Ba O Ba O Ba O Ba O Ba O Ba O Ba O Ba O Ba O Ba O Ba O Ba O Ba O Ba O Ba O Ba O Ba O Ba O Ba O Ba O Ba O Ba O Ba O Ba O Ba O", "substrate_atoms": 48, "positions_from_the_learned_potential_A": [[-6.33, 2.1, 6.66], [-0.0, 8.42, 8.37], [-8.41, 4.21, 8.37], [-6.32, 2.1, 10.54], [-6.32, 6.32, 10.44], [0.0, 0.0, 12.56], [0.0, 4.21, 12.56], [-6.31, 2.1, 14.67], [-6.31, 6.31, 14.67], [0.0, 0.0, 16.77], [0.0, 4.21, 16.77], [-6.31, 2.1, 18.88], [-6.31, 6.31, 18.88], [0.0, 0.0, 20.98], [0.0, 4.21, 20.98], [-6.31, 2.1, 23.09], [-6.31, 6.31, 23.09], [0.0, 0.0, 25.19], [0.0, 4.21, 25.19], [-6.37, 2.34, 27.45], [-6.37, 6.1, 27.39], [-0.05, 0.02, 29.14], [-0.03, 4.16, 29.85], [-6.24, 6.71, 31.06], [-2.12, 6.31, 6.66], [-4.21, 4.21, 8.37], [-4.2, 0.0, 8.37], [-2.11, 6.31, 10.54], [-2.11, 2.11, 10.44], [-4.21, 4.21, 12.56], [-4.21, 0.0, 12.56], [-2.1, 6.31, 14.67], [-2.1, 2.1, 14.67], [-4.21, 4.21, 16.77], [-4.21, 0.0, 16.77], [-2.1, 6.31, 18.88], [-2.1, 2.1, 18.88], [-4.21, 4.21, 20.98], [-4.21, 0.0, 20.98], [-2.1, 6.31, 23.09], [-2.1, 2.1, 23.09], [-4.21, 4.21, 25.19], [-4.21, 0.0, 25.19], [-2.07, 6.08, 27.46], [-2.08, 2.31, 27.3], [-4.2, 4.17, 29.63], [-4.2, 0.0, 29.01], [-2.3, 1.59, 31.28], [-6.75, 5.22, 50.94], [-7.59, 2.69, 50.75], [-7.59, 2.7, 48.12], [-6.76, 5.23, 48.19], [-6.75, 5.23, 45.27], [-7.59, 2.7, 45.27], [-7.59, 2.7, 42.43], [-6.75, 5.23, 42.43], [-6.75, 5.23, 39.6], [-7.59, 2.7, 39.6], [-7.6, 2.66, 36.72], [-6.77, 5.21, 36.7], [-1.7, 3.53, 33.97], [-7.57, 2.67, 34.03], [-3.38, 6.91, 50.94], [-4.23, 4.38, 50.75], [-4.23, 4.39, 48.12], [-3.39, 6.91, 48.19], [-3.38, 6.91, 45.27], [-4.22, 4.38, 45.27], [-4.22, 4.38, 42.43], [-3.38, 6.91, 42.43], [-3.38, 6.91, 39.6], [-4.22, 4.38, 39.6], [-4.22, 4.39, 36.75], [-3.39, 6.89, 36.82], [-6.75, 5.22, 33.98], [-4.21, 4.41, 34.07], [-5.07, 1.86, 50.94], [-5.91, 7.74, 50.75], [-5.91, 7.75, 48.12], [-5.07, 1.86, 48.19], [-5.07, 1.86, 45.27], [-5.91, 7.75, 45.27], [-5.91, 7.75, 42.43], [-5.07, 1.86, 42.43], [-5.07, 1.86, 39.6], [-5.91, 7.75, 39.6], [-5.91, 7.76, 36.76], [-5.07, 1.88, 36.69], [-0.0, 0.15, 33.71], [-5.93, 7.8, 34.19], [-1.7, 3.54, 50.94], [-2.54, 1.01, 50.75], [-2.54, 1.02, 48.12], [-1.7, 3.55, 48.19], [-1.7, 3.54, 45.27], [-2.54, 1.02, 45.27], [-2.54, 1.02, 42.43], [-1.7, 3.54, 42.43], [-1.7, 3.54, 39.6], [-2.54, 1.02, 39.6], [-2.54, 0.99, 36.77], [-1.7, 3.55, 36.69], [-5.04, 1.85, 33.9], [-2.51, 0.94, 34.22], [-0.01, 0.17, 50.94], [-0.86, 6.06, 50.75], [-0.86, 6.07, 48.12], [-0.02, 0.18, 48.19], [-0.02, 0.17, 45.27], [-0.86, 6.07, 45.27], [-0.86, 6.07, 42.43], [-0.02, 0.17, 42.43], [-0.02, 0.17, 39.6], [-0.86, 6.07, 39.6], [-0.87, 6.1, 36.7], [-0.01, 0.17, 36.84], [-3.43, 6.93, 33.76], [-0.91, 6.08, 34.03]], "relaxed_positions_A": [[-6.33, 2.1, 6.66], [-0.0, 8.42, 8.37], [-8.41, 4.21, 8.37], [-6.32, 2.1, 10.54], [-6.32, 6.32, 10.44], [0.0, 0.0, 12.56], [0.0, 4.21, 12.56], [-6.31, 2.1, 14.67], [-6.31, 6.31, 14.67], [0.0, 0.0, 16.77], [0.0, 4.21, 16.77], [-6.31, 2.1, 18.88], [-6.31, 6.31, 18.88], [0.0, 0.0, 20.98], [0.0, 4.21, 20.98], [-6.31, 2.1, 23.09], [-6.31, 6.31, 23.09], [0.0, 0.0, 25.19], [0.0, 4.21, 25.19], [-6.37, 2.36, 27.43], [-6.37, 6.09, 27.38], [-0.06, 0.01, 29.18], [-0.03, 4.15, 29.89], [-6.21, 6.76, 31.12], [-2.12, 6.31, 6.66], [-4.21, 4.21, 8.37], [-4.2, 0.0, 8.37], [-2.11, 6.31, 10.54], [-2.11, 2.11, 10.44], [-4.21, 4.21, 12.56], [-4.21, 0.0, 12.56], [-2.1, 6.31, 14.67], [-2.1, 2.1, 14.67], [-4.21, 4.21, 16.77], [-4.21, 0.0, 16.77], [-2.1, 6.31, 18.88], [-2.1, 2.1, 18.88], [-4.21, 4.21, 20.98], [-4.21, 0.0, 20.98], [-2.1, 6.31, 23.09], [-2.1, 2.1, 23.09], [-4.21, 4.21, 25.19], [-4.21, 0.0, 25.19], [-2.07, 6.04, 27.43], [-2.07, 2.33, 27.3], [-4.2, 4.17, 29.76], [-4.2, 0.02, 29.03], [-2.31, 1.54, 31.4], [-6.75, 5.22, 50.91], [-7.59, 2.69, 50.72], [-7.59, 2.7, 48.08], [-6.75, 5.22, 48.15], [-6.75, 5.22, 45.24], [-7.59, 2.69, 45.24], [-7.59, 2.69, 42.4], [-6.75, 5.22, 42.4], [-6.75, 5.22, 39.57], [-7.59, 2.69, 39.57], [-7.59, 2.67, 36.7], [-6.76, 5.21, 36.65], [-1.7, 3.54, 33.96], [-7.57, 2.69, 34.0], [-3.38, 6.9, 50.91], [-4.22, 4.37, 50.72], [-4.22, 4.38, 48.08], [-3.39, 6.91, 48.15], [-3.38, 6.9, 45.24], [-4.22, 4.38, 45.24], [-4.22, 4.38, 42.4], [-3.38, 6.9, 42.4], [-3.38, 6.9, 39.57], [-4.22, 4.38, 39.57], [-4.22, 4.38, 36.72], [-3.38, 6.89, 36.61], [-6.75, 5.22, 33.96], [-4.22, 4.38, 34.03], [-5.06, 1.85, 50.91], [-5.91, 7.74, 50.72], [-5.91, 7.75, 48.08], [-5.07, 1.86, 48.15], [-5.07, 1.85, 45.24], [-5.91, 7.75, 45.24], [-5.91, 7.75, 42.4], [-5.07, 1.85, 42.4], [-5.07, 1.85, 39.57], [-5.91, 7.75, 39.57], [-5.9, 7.76, 36.74], [-5.06, 1.87, 36.58], [0.0, 0.15, 33.81], [-5.91, 7.77, 34.17], [-1.7, 3.53, 50.91], [-2.54, 1.0, 50.72], [-2.54, 1.01, 48.08], [-1.7, 3.54, 48.15], [-1.7, 3.54, 45.24], [-2.54, 1.01, 45.24], [-2.54, 1.01, 42.4], [-1.7, 3.54, 42.4], [-1.7, 3.54, 39.57], [-2.54, 1.01, 39.57], [-2.54, 0.99, 36.73], [-1.69, 3.54, 36.64], [-5.05, 1.84, 33.87], [-2.52, 0.98, 34.15], [-0.01, 0.17, 50.91], [-0.86, 6.06, 50.72], [-0.86, 6.06, 48.08], [-0.02, 0.17, 48.15], [-0.01, 0.17, 45.24], [-0.86, 6.06, 45.24], [-0.86, 6.06, 42.4], [-0.01, 0.17, 42.4], [-0.01, 0.17, 39.57], [-0.86, 6.06, 39.57], [-0.86, 6.09, 36.7], [-0.01, 0.17, 36.64], [-3.41, 6.92, 33.83], [-0.89, 6.06, 34.02]], "largest_force_eV_per_A": 0.039}, "notes_on_the_results": {"warnings": ["CsAu's bare levels, and so the dipole, are those of its partly filled plane, and may be far from a real surface's. So may the line-up, where the crystals hardly bond."]}, "run_times": ["structure search with the learned potential PET-MAD and D3 (118 atoms): 195 s on 16 vCPUs (AMD EPYC).", "r²SCAN+rVV10 potentials and edges of a bulk crystal in our DFT code, 2 runs (2 atoms): 4 s each on 16 vCPUs (AMD EPYC).", "HSE06 band edges of a bulk crystal in our DFT code, 2 runs (2 atoms): 5 s each on 16 vCPUs (AMD EPYC).", "r²SCAN+rVV10 relaxation of a slab in our DFT code, 5 runs (48 to 118 atoms): 42 to 522 s each on 16 vCPUs (AMD EPYC, Intel Xeon).", "r²SCAN+rVV10 single point of a slab in our DFT code, 5 runs (48 to 118 atoms): 43 to 396 s each on 16 vCPUs (AMD EPYC)."]}